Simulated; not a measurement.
{"reaction": "Mo(CH3O)Cl3 + CH3OH → Mo(CH3O)2Cl2 + HCl", "what": "Protolysis in the gas: the CH3O of CH3OH takes the place of Cl on Mo, and that leaves with its H.", "about": "One reaction of two uncharged molecules in the gas. The first is a precursor for atomic layer or chemical vapour deposition, a fragment of one or the product of its earlier exchanges, and the other a co-reactant, etchant, by-product or radical that it may meet. Such reactions run where doses overlap, and are only analogues of those on a surface. The reaction was listed by rule, so the same pair may react faster in another way, and its molecules may never have been made. Each is taken as a monomer, though some, such as BH3 and many of Al's, dimerise. Formulas show which atoms are joined, and no multiple bonds.", "method": {"program": "PySCF 2.15.1, in Gaussian basis sets with density fitting. Elements beyond Kr have scalar-relativistic core potentials, and lighter ones no relativity.", "search": "The learned potential OrbMol-v2 searched each molecule's shapes, conformers and spins. It sought the path from random guesses with the bonds half made, and by drawing the free molecules together, and followed each saddle down on both sides. Isomers of one complex are taken to interconvert freely.", "structures": "The lowest few forms of each molecule and the lowest path's saddles were relaxed in ωB97X-D3(BJ), in def2-TZVP with def2-SVP on C and H. So were that path's intermediates, and the reactants' complex and the deepest one where the potential binds them by over 34 kJ/mol, in one whole spin. That functional also gave the harmonic vibrations (by finite differences), the dipoles, the Mayer bond orders and the Hirshfeld charges, whose free atoms are spherical, spin-restricted Hartree–Fock ones.", "energies": "Single points on those structures in def2-TZVPD, with no counterpoise correction. ωB97M-V is the main method, and each molecule has the spin that is lowest in it. Open shells are unrestricted, and so is a singlet saddle, pair's complex or molecule with a partly filled d shell, where ωB97X-D3(BJ) finds that lower. Those states were tested for stability only in that functional, from which the others start. The d⁰ molecules of Cr, Ru and Os were tested too, unless a doubt says otherwise, but are taken as open shells only where all four functionals prefer that by 8 kJ/mol or more, since exact exchange favours it. Other singlet molecules are restricted and untested. r²SCAN has no exact exchange, and usually puts barriers too low. Spin–orbit coupling is left out, but for the levels of free O, OH and halogen atoms, which are from separate first-order PBE0 runs in our DFT code.", "CCSD(T)": "On restricted Hartree–Fock orbitals with a frozen core, in def2-TZVPP, plus MP2's change on going to def2-QZVPP. It isn't extrapolated to a complete basis. Transition metals' outer s and p shells, and the d shells of Ga to Br and In to I, are correlated in these valence bases with no counterpoise correction, which overbinds their saddles and complexes (by up to 26 kJ/mol, or 39%, in a few tests in MP2).", "thermal_terms": "Ideal gases at 1 bar, of rigid rotors with unscaled harmonic vibrations, each in one conformer. The entropy of modes under about 100 cm⁻¹ is damped by Grimme's formula. All the methods share these terms.", "rates": "Transition-state theory from the free reactants over each saddle, with Eckart's tunnelling. That is in series with their meeting, as hard spheres 5 Å across, and with the products' parting, by detailed balance with such a meeting (or for a single product, with its falling apart at kT/h). They're forward rates, in the limit of high pressure, with any complex in a steady state. An error of 10 kJ/mol changes one eightfold at 300 °C. The shared entropies' error can be tenfold too, and isn't in the spread."}, "known_errors": ["Against measurements on small molecules, ωB97M-V missed three of our five marks. Its reaction enthalpies are off by 7 kJ/mol on average (8%) in 27 cases with no transition metal, which passed, and by 20 (24%) in 14 with one, which missed. Its 16 rates of abstraction are off threefold on average, which passed. Its 12 other rates are off twentyfold, and their changes between like cases by 106%, which missed. The worst are its only two of transition metals: Ti(NMe2)4 with NH3 is ten million times too slow, for no known reason, and Fe(CO)4 with H2, which changes spin, 20,000 times too fast. Its 20 activation energies are off by 7 kJ/mol (42%), which missed. In that order CCSD(T), which lacks that Ti case, is off by 6%, 16%, elevenfold, eightfold and 21%. Four more cases have no calculated rate. Nearly all the rates are of silanes and germanes, and none is of Mo, W, Ru, Rh or Ir, nor of an exchange between centres, a silylation, an addition to an oxo or a transfer of O.", "In 47 random cases with a rate, most of them small, a separate search from other random starts gave one over ten times higher in 1 (2%), by 300,000 times, and over ten times lower in 2.", "DFT refines only the potential's lowest saddle for a stage, unless that fails. "], "molecules": {"Mo(CH3O)Cl3": {"spin": "triplet", "other_spins_over_it_kJ_mol": {"singlet, as one determinant that mixes spins (⟨S²⟩ is 0.98 in ωB97M-V), so the pure spin's gap can be twice this": {"ωB97M-V": 34.9, "PW6B95-D3(BJ)": 32.7, "PBE0-D3(BJ)": 34.8, "r²SCAN-D4": 40.4}}, "reacting_bonds": ["Mo–Cl 2.25 Å, order 1.05"], "charges_e": ["Mo +0.68"], "dipole_D": 3.46, "symmetry_number": 1}, "CH3OH": {"spin": "singlet", "reacting_bonds": ["H–O 0.96 Å, order 0.98"], "dipole_D": 1.78, "symmetry_number": 1}, "Mo(CH3O)2Cl2": {"spin": "triplet", "other_spins_over_it_kJ_mol": {"singlet, as one determinant that mixes spins (⟨S²⟩ is 1.00 in ωB97M-V), so the pure spin's gap can be twice this": {"ωB97M-V": 35.6, "PW6B95-D3(BJ)": 32.5, "PBE0-D3(BJ)": 35.1, "r²SCAN-D4": 41.2}}, "reacting_bonds": ["Mo–O 1.84 Å, order 1.00"], "charges_e": ["Mo +0.74"], "dipole_D": 3.21, "symmetry_number": 1}, "HCl": {"spin": "singlet", "reacting_bonds": ["H–Cl 1.28 Å, order 0.99"], "dipole_D": 1.26, "symmetry_number": 1}}, "reaction_enthalpy_at_298_K_kJ_mol": {"ωB97M-V": 10.0, "PW6B95-D3(BJ)": 15.8, "PBE0-D3(BJ)": 16.6, "r²SCAN-D4": 12.6, "CCSD(T)": 8.6, "range": "8.0 kJ/mol, 63% of their mean size", "signs": "agree"}, "of_which_zero_point_kJ_mol": -9.8, "reaction_entropy_at_298_K_J_mol_K": -22.5, "ωB97M-V_reaction_free_energy_at_1_bar_kJ_mol": {"100 °C": 18.7, "200 °C": 21.1, "300 °C": 23.5, "400 °C": 25.9}, "paths": [{"whole_spin": "triplet", "tries": 176, "path": "The lowest found. A lower one may exist.", "stages": [{"saddle_between": "the reactants' complex and the products' complex, by descents on the potential, whose saddle is like this one", "imaginary_mode_cm-1": "597i", "enthalpy_over_the_free_reactants_at_298_K_kJ_mol": {"ωB97M-V": -18.3, "PW6B95-D3(BJ)": -10.5, "PBE0-D3(BJ)": -18.2, "r²SCAN-D4": -26.3, "range": "15.8 kJ/mol, 86% of their mean size", "signs": "agree"}, "of_which_zero_point_kJ_mol": -8.0, "entropy_at_298_K_J_mol_K": -177.7, "parting": ["Mo–Cl 2.61 Å, order 0.50", "H–O 1.36 Å, order 0.24"], "forming": ["Mo–O 1.94 Å, order 0.70", "H–Cl 1.44 Å, order 0.66"], "charge_on_the_first_reactants_atoms_e": -0.04, "spin_on_them": 1.96, "structure_Å": "Mo 0.00 0.00 0.00; C 0.45 -0.80 -2.82; H -0.18 -1.16 -3.64; H 1.22 -1.55 -2.59; H 0.94 0.14 -3.12; O -0.39 -0.59 -1.69; Cl 0.43 -1.61 1.52; Cl 2.19 0.56 -0.43; Cl -2.54 0.18 0.60; C 0.22 3.06 0.52; H 0.60 3.30 -0.49; H -0.47 3.84 0.86; H 1.07 2.98 1.21; O -0.49 1.82 0.48; H -1.77 1.40 0.67"}], "lowest_complexes_found": [{"what": "the reactants' complex", "enthalpy_over_the_free_reactants_at_298_K_kJ_mol": {"ωB97M-V": -91.6, "PW6B95-D3(BJ)": -82.2, "PBE0-D3(BJ)": -82.9, "r²SCAN-D4": -86.3, "range": "9.4 kJ/mol, 11% of their mean size", "signs": "agree"}, "entropy_at_298_K_J_mol_K": -172.9, "parting": ["Mo–Cl 2.28 Å, order 0.98", "H–O 0.97 Å, order 0.94"], "forming": ["Mo–O 2.24 Å, order 0.31", "H–Cl 2.70 Å, order 0.00"], "charge_on_the_first_reactants_atoms_e": -0.2, "spin_on_them": 1.96}]}], "rates": {"°C": [100, 200, 300, 400], "log10_rate_constant_cm3_per_molecule_and_s": {"ωB97M-V": [-13.2, -13.5, -13.7, -13.8], "PW6B95-D3(BJ)": [-14.3, -14.4, -14.4, -14.4], "PBE0-D3(BJ)": [-13.4, -13.5, -13.7, -13.8], "r²SCAN-D4": [-12.5, -12.7, -13.0, -13.2], "range": [1.8, 1.7, 1.4, 1.2]}, "ωB97M-V_log10_chance_per_collision": [-3.8, -4.2, -4.4, -4.5], "ωB97M-V_limited_at_300_°C_by": "a saddle", "ωB97M-V_tunnelling_factor_at_the_highest_saddle": [1.0, 1.0, 1.0, 1.0]}, "doubts": ["Some of these results are doubtful; see the notes after them."], "notes_on_the_results": {"doubts": ["Its highest saddle lies below the free reactants in electronic energy, where transition-state theory overstates the rate. No barrier was sought on the way into the complex before it."]}, "run_times": ["search over shapes, conformers and spins, with the learned potential OrbMol-v2, 4 runs (2 to 13 atoms): 10 to 66 s each on 4 vCPUs (AMD EPYC, Intel Xeon).", "ωB97X-D3(BJ) relaxations and vibrations, and single points in four functionals, in PySCF, 2 runs (9 to 13 atoms): 1,926 to 3,259 s each on 8 vCPUs (AMD EPYC).", "ωB97X-D3(BJ) relaxations and vibrations, and single points in four functionals, in PySCF, 2 runs (2 to 6 atoms): 8 to 31 s each on 4 vCPUs (AMD EPYC).", "search for a reaction's path, with the learned potential OrbMol-v2, 2 runs (15 atoms): 317 to 470 s each on 16 vCPUs (AMD EPYC).", "ωB97X-D3(BJ) saddle search and vibrations, and single points in four functionals, in PySCF (15 atoms): 1,859 s on 8 vCPUs (AMD EPYC).", "ωB97X-D3(BJ) relaxation of a complex, its vibrations, and single points in four functionals, in PySCF (15 atoms): 2,628 s on 8 vCPUs (AMD EPYC).", "CCSD(T) in a triple-zeta basis, and MP2 in that and a quadruple-zeta one, in PySCF (9 atoms): 3,748 s on 16 vCPUs (AMD EPYC).", "CCSD(T) in a triple-zeta basis, and MP2 in that and a quadruple-zeta one, in PySCF, 2 runs (2 to 6 atoms): 4 to 21 s each on 4 vCPUs (AMD EPYC).", "CCSD(T) in a triple-zeta basis, and MP2 in that and a quadruple-zeta one, in PySCF (13 atoms): 15,803 s on 32 vCPUs (Intel Xeon)."]}